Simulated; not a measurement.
{"material": "F-43m YNiBi(110) on F-43m TiPtSn(110)", "family": "junctions of semiconductors and insulators", "design": {"substrate": "TiPtSn", "film": "YNiBi", "fit": 1}, "method": "One abrupt interface between two stoichiometric slabs in vacuum, at 0 K, with the film strained to the substrate. Indices are on the axes of each space group's standard setting. Each crystal was relaxed beforehand in r²SCAN+rVV10 in VASP. The learned potential PET-MAD ranked its faces and endings, and with D3 chose the arrangement, and but for magnetic metals and some other magnets set the film's thinning and inner displacements and each slab's far face, which DFT holds as they are. r²SCAN+rVV10 in our DFT code (PAW, 480 eV, dipole correction) relaxed up to 6 Å on each side of the interface, and the same atoms of each slab alone, for up to three pairs of endings. The values are those of the pair with the highest work of separation less the cost of its two cuts, which is the potential's less what the bare slabs gain in DFT. Band edges are those of the unstrained bulk crystals in HSE06, plus any spin–orbit shift from r²SCAN in VASP, lined up by the atoms' potentials in each slab's middle, and followed to the interface along any field there.", "check_against_measurements": {"summary": "The valence offsets were compared with published measurements on 103 pairs, whatever face was measured, and the conduction offsets on 40, many of them derived from measured gaps. They were 0.91 and 0.93 eV off (root mean square). Half of the valence offsets were within 0.38 eV, but 19 missed by over 1 eV, and the worst by 3.9 eV. Sorted afterwards, those with a face that is said to be made neutral by a partly filled plane, or with a warning of a field, did no better than predicting no change, and those with a gap of over 6 eV were about 1.2 eV off. The work and the dipole are unchecked. About a fifth of the library was added after this comparison: most of its magnets, ordered alloys and semimetals, every crystal of over 24 atoms, and those with Pr, Nd or a noble gas.", "properties": {"valence offset": {"bar": "missed, with a mean error in a change of 0.92 eV, against a bar of 0.35 and 1.76 for predicting no change", "least_change_taken_as_resolved": "0.95 eV"}, "conduction offset": {"bar": "missed, with a mean error in a change of 0.70 eV, against a bar of 0.35 and 1.42 for predicting no change", "least_change_taken_as_resolved": "0.95 eV"}}}, "known_limit": "Our DFT code often warns that a k-mesh, which is shifted off Γ, lacks the crystal's symmetry. For 107 bulk crystals with that warning, the HSE06 gaps were within 0.1 eV of VASP's. Its effect on the slabs is untested.", "warnings": ["Spin–orbit coupling may close or invert YNiBi's gap, which these edges don't allow for, so they may be out by a few tenths of an eV.", "Nothing tests how far the two crystals would react in time, or whether this interface could be grown. Other faces, endings or oxygen contents can give very different values."], "caution": "Some of these results are doubtful; see the notes after them.", "substrate": {"formula": "TiPtSn", "space_group": "F-43m", "lattice_lengths_A": [6.178, 6.178, 6.178], "face": "(110)", "cells_in_the_ending": 1, "outer_planes_before_relaxing": "TiPtSn, TiPtSn at 2.2 Å", "on_the_relaxed_bare_face": "each element's outermost atom lies at a depth of 0.0 Å for Sn, 0.4 Å for Ti and 0.4 Å for Pt", "hse06_gap_eV": 1.21, "r2scan_rvv10_gap_without_spin_orbit_coupling_eV": 0.99, "spin_orbit_coupling_included": true, "bare_ionisation_energy_eV": 4.86, "bare_electron_affinity_eV": 3.65}, "film": {"formula": "YNiBi", "space_group": "F-43m", "lattice_lengths_A": [6.427, 6.427, 6.427], "face": "(110)", "cells_in_the_ending": 1, "outer_planes_before_relaxing": "YNiBi, YNiBi at 2.3 Å", "on_the_relaxed_bare_face": "each element's outermost atom lies at a depth of 0.0 Å for Bi, 0.3 Å for Y and 0.4 Å for Ni", "note": "The lattice lengths are the unstrained crystal's, and the bare levels the strained film's.", "hse06_gap_eV": 0.22, "r2scan_rvv10_gap_without_spin_orbit_coupling_eV": 0.3, "spin_orbit_coupling_included": true, "bare_ionisation_energy_eV": 3.67, "bare_electron_affinity_eV": 3.46}, "fit": "1 cell of YNiBi(110) on 1 of TiPtSn(110), with [1-10] along [1-10], in 27.0 Å² and 63 atoms; the film is strained by −3.9% and −3.9% in the plane and +2.9% along its normal", "values": {"valence_offset_eV": 0.25, "conduction_offset_eV": -0.74, "work_of_separation_J_per_m2": 3.42, "shortest_distance_across_A": 2.48, "interface_dipole_eV": -0.93, "alignment": "straddling (type I), with the lower conduction edge in YNiBi and the higher valence edge in YNiBi"}, "standard_errors": {}, "definitions": {"valence_offset_eV": "The film's valence edge less the substrate's.", "conduction_offset_eV": "The film's conduction edge less the substrate's.", "work_of_separation_J_per_m2": "The energy to part the interface into two relaxed slabs, with the film still strained.", "shortest_distance_across_A": "The shortest distance between an atom of the substrate and one of the film.", "interface_dipole_eV": "How far joining raises the film's levels against the substrate's, from where a common vacuum level puts them."}, "search": ["the learned potential PET-MAD, with D3's dispersion, relaxed 32 placings, and has a work of separation of 3.31 J/m² for this one", "TiPtSn ends, before relaxing and in one cell of its face, in TiPtSn, TiPtSn at 2.2 Å", "YNiBi ends, before relaxing and in one cell of its face, in YNiBi, YNiBi at 2.3 Å"], "other_endings": [], "bonding": "shortest distance across 2.48 Å (Ni–Ti, the film's atom first); contacts within 1.17 times their covalent radii and 0.7 Å of both atoms' shortest: Ni–Ti 3.7 per nm² at 2.48 Å, Ni–Sn 3.7 per nm² at 2.65 Å, Bi–Pt 3.7 per nm² at 2.79 Å, Y–Pt 3.7 per nm² at 2.91 Å, Y–Sn 7.4 per nm² at 3.14 Å, Bi–Ti 7.4 per nm² at 3.16 Å", "structure": {"cell_A": [[4.369, 0.0, 0.0], [0.0, 6.178, 0.0], [0.0, 0.0, 60.48]], "symbols": "Ti Pt Sn Ti Pt Sn Ti Pt Sn Ti Pt Sn Ti Pt Sn Ti Pt Sn Ti Pt Sn Ti Pt Sn Ti Pt Sn Ti Pt Sn Ti Pt Sn Y Ni Bi Y Ni Bi Y Ni Bi Y Ni Bi Y Ni Bi Y Ni Bi Y Ni Bi Y Ni Bi Y Ni Bi Y Ni Bi", "substrate_atoms": 33, "positions_from_the_learned_potential_A": [[0.0, 6.03, 7.87], [2.19, 4.55, 7.87], [0.0, 2.91, 7.51], [2.19, 3.08, 9.87], [4.37, 1.53, 9.91], [2.18, 0.02, 9.94], [0.0, 6.18, 12.1], [2.18, 4.63, 12.09], [4.37, 3.09, 12.08], [2.18, 3.09, 14.26], [4.37, 1.54, 14.26], [2.18, 0.0, 14.26], [0.0, 6.18, 16.44], [2.18, 4.63, 16.44], [0.0, 3.09, 16.44], [2.18, 3.09, 18.63], [0.0, 1.54, 18.63], [2.18, 0.0, 18.63], [0.0, 0.0, 20.81], [2.18, 4.63, 20.81], [0.0, 3.09, 20.81], [2.18, 3.09, 23.0], [0.0, 1.54, 23.0], [2.18, 0.0, 23.0], [0.0, 0.0, 25.17], [2.18, 4.63, 25.17], [4.37, 3.09, 25.18], [2.18, 3.11, 27.37], [4.37, 1.54, 27.34], [2.18, 0.03, 27.31], [4.37, 6.18, 29.53], [2.18, 4.65, 29.43], [4.37, 3.04, 29.54], [4.36, 6.06, 52.79], [2.18, 4.42, 52.62], [0.0, 2.96, 52.97], [2.18, 2.97, 50.5], [4.37, 1.4, 50.5], [2.18, 6.04, 50.46], [4.37, 6.06, 48.14], [2.18, 4.49, 48.14], [0.0, 2.94, 48.14], [2.18, 2.97, 45.81], [4.37, 1.4, 45.81], [2.19, 6.03, 45.8], [4.37, 6.06, 43.47], [2.18, 4.49, 43.47], [0.0, 2.94, 43.47], [2.18, 2.97, 41.13], [4.37, 1.4, 41.13], [2.19, 6.03, 41.13], [4.37, 6.06, 38.79], [2.18, 4.49, 38.79], [0.0, 2.94, 38.79], [2.18, 2.97, 36.46], [4.37, 1.4, 36.45], [2.18, 6.03, 36.47], [4.37, 6.07, 34.14], [2.18, 4.5, 34.14], [4.37, 2.94, 34.13], [2.18, 2.98, 31.82], [4.37, 1.36, 31.61], [2.18, 6.07, 31.81]], "relaxed_positions_A": [[0.0, 6.03, 7.87], [2.19, 4.55, 7.87], [0.0, 2.91, 7.51], [2.19, 3.08, 9.87], [4.37, 1.53, 9.91], [2.18, 0.02, 9.94], [0.0, 6.18, 12.1], [2.18, 4.63, 12.09], [4.37, 3.09, 12.08], [2.18, 3.09, 14.26], [4.37, 1.54, 14.26], [2.18, 0.0, 14.26], [0.0, 6.18, 16.44], [2.18, 4.63, 16.44], [0.0, 3.09, 16.44], [2.18, 3.09, 18.63], [0.0, 1.54, 18.63], [2.18, 0.0, 18.63], [0.0, 0.0, 20.81], [2.18, 4.63, 20.81], [0.0, 3.09, 20.81], [2.18, 3.09, 23.0], [0.0, 1.54, 23.0], [2.18, 0.0, 23.0], [-0.0, -0.0, 25.17], [2.18, 4.63, 25.17], [4.37, 3.09, 25.18], [2.18, 3.1, 27.36], [4.37, 1.54, 27.35], [2.18, 0.03, 27.32], [4.37, 6.17, 29.56], [2.18, 4.63, 29.44], [4.37, 3.02, 29.57], [4.36, 6.07, 52.81], [2.18, 4.43, 52.63], [0.0, 2.96, 52.98], [2.18, 2.97, 50.51], [4.37, 1.4, 50.51], [2.18, 6.05, 50.47], [4.37, 6.07, 48.16], [2.18, 4.49, 48.16], [-0.0, 2.94, 48.16], [2.18, 2.98, 45.82], [4.37, 1.4, 45.82], [2.18, 6.03, 45.82], [4.37, 6.07, 43.48], [2.18, 4.49, 43.48], [-0.0, 2.94, 43.48], [2.18, 2.98, 41.14], [4.37, 1.4, 41.14], [2.18, 6.03, 41.14], [4.37, 6.07, 38.81], [2.18, 4.49, 38.8], [-0.0, 2.94, 38.8], [2.18, 2.97, 36.47], [4.37, 1.4, 36.47], [2.18, 6.03, 36.47], [4.37, 6.06, 34.14], [2.18, 4.5, 34.15], [4.37, 2.94, 34.14], [2.18, 2.97, 31.82], [4.37, 1.36, 31.63], [2.18, 6.07, 31.84]], "largest_force_eV_per_A": 0.029}, "notes_on_the_results": {"warnings": ["Alone, the slab of TiPtSn has states deep in its gap, as a face that isn't fully reconstructed does. Its bare levels, the dipole and the work may therefore be far from a real surface's, and so may the line-up where the crystals hardly bond.", "In the slab of YNiBi, the elements' potentials have shifted from the bulk's by amounts that differ by 0.33 eV, and their mean places its edges."]}, "run_times": ["structure search with the learned potential PET-MAD and D3 (63 atoms): 127 s on 16 vCPUs (Intel Xeon).", "r²SCAN+rVV10 potentials and edges of a bulk crystal in our DFT code, 2 runs (3 atoms): 5 to 10 s each on 16 vCPUs (AMD EPYC).", "HSE06 band edges of a bulk crystal in our DFT code, 2 runs (3 atoms): 8 to 12 s each on 16 vCPUs (AMD EPYC).", "r²SCAN+rVV10 relaxation of a slab in our DFT code, 3 runs (30 to 63 atoms): 99 to 254 s each on 16 vCPUs (Intel Xeon).", "r²SCAN+rVV10 single point of a slab in our DFT code, 3 runs (30 to 63 atoms): 35 to 245 s each on 16 vCPUs (Intel Xeon)."]}